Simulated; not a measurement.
{"reaction": "Zr(N(CH3)2)4 + HOSiH2OSiH2OH → Zr(OSiH2OSiH2OH)(N(CH3)2)3 + HN(CH3)2", "site": "HOSiH2OSiH2OH stands for a pair of neighbouring silanols. The surface is silica.", "what": "Exchange. It was sought as a relay, in which the first OH binds to the molecule's centre and gives its H to the second OH, which gives its own to the ligand.", "about": "In area-selective deposition, unwanted growth often starts at a few sites or flaws of the surface that should stay bare. This is one first reaction at such a site, of a precursor, a fragment of one, an inhibitor, a co-reactant or a by-product. The second reactant is a small molecule that stands for one site of a surface, and its other groups only cap the bonds that would go on into the solid. It's free in the gas, so it lacks the solid's stiffness, crowding and neighbouring sites, and a cap that bends round and binds can set a value or a trend. Each molecule is taken as a monomer, though some dimerise, as many of Al's do. The entropies and rates are those of two free molecules, so they don't give a chance of sticking to a surface. The reaction was listed by rule, so the same pair may react faster in another way, and its molecules may never have been made. A complex may be held by a cap, and needn't be the lowest. Formulas show which atoms were joined at the start, and no multiple bonds.", "method": {"program": "PySCF 2.15.1, in Gaussian basis sets with density fitting. Elements beyond Kr have scalar-relativistic core potentials, and lighter ones no relativity.", "search": "The learned potential OrbMol-v2 searched each molecule's shapes, conformers and spins. It sought the path from random guesses with the bonds half made, and by drawing the free molecules together, and followed each saddle down on both sides. Isomers of one complex are taken to interconvert freely.", "structures": "The lowest few forms of each molecule and the lowest path's saddles were relaxed in ωB97X-D3(BJ), in def2-TZVP with def2-SVP on C and H. So were that path's intermediates, and the reactants' complex and the deepest one where the potential binds them by over 34 kJ/mol, in one whole spin. That functional also gave the harmonic vibrations (by finite differences), the dipoles, the Mayer bond orders and the Hirshfeld charges, whose free atoms are spherical, spin-restricted Hartree–Fock ones.", "energies": "Single points on those structures in def2-TZVPD, with no counterpoise correction. ωB97M-V is the main method, and each molecule has the spin that is lowest in it. Open shells are unrestricted, and so is a singlet saddle, pair's complex or molecule with a partly filled d shell, where ωB97X-D3(BJ) finds that lower. Those states were tested for stability only in that functional, from which the others start. The d⁰ molecules of Cr, Ru and Os were tested too, unless a doubt says otherwise, but are taken as open shells only where all four functionals prefer that by 8 kJ/mol or more, since exact exchange favours it. Other singlet molecules are restricted and untested. r²SCAN has no exact exchange, and usually puts barriers too low. Spin–orbit coupling is left out, but for the levels of free O, OH and halogen atoms, which are from separate first-order PBE0 runs in our DFT code.", "thermal_terms": "Ideal gases at 1 bar, of rigid rotors with unscaled harmonic vibrations, each in one conformer. The entropy of modes under about 100 cm⁻¹ is damped by Grimme's formula. All the methods share these terms.", "rates": "Transition-state theory from the free reactants over each saddle, with Eckart's tunnelling. That is in series with their meeting, as hard spheres 5 Å across, and with the products' parting, by detailed balance with such a meeting (or for a single product, with its falling apart at kT/h). They're forward rates, in the limit of high pressure, with any complex in a steady state. An error of 10 kJ/mol changes one eightfold at 300 °C. The shared entropies' error can be tenfold too, and isn't in the spread."}, "known_errors": ["Against measurements on small molecules, ωB97M-V missed three of our five marks. Its reaction enthalpies are off by 7 kJ/mol on average (8%) in 27 cases with no transition metal, which passed, and by 20 (24%) in 14 with one, which missed. Its 16 rates of abstraction are off threefold on average, which passed. Its 12 other rates are off twentyfold, and their changes between like cases by 106%, which missed. The worst are its only two of transition metals: Ti(NMe2)4 with NH3 is ten million times too slow, for no known reason, and Fe(CO)4 with H2, which changes spin, 20,000 times too fast. Its 20 activation energies are off by 7 kJ/mol (42%), which missed. In that order CCSD(T), which lacks that Ti case, is off by 6%, 16%, elevenfold, eightfold and 21%. Four more cases have no calculated rate. Nearly all the rates are of silanes and germanes, and none is of Mo, W, Ru, Rh or Ir, nor of an exchange between centres, a silylation, an addition to an oxo or a transfer of O.", "In 47 random cases with a rate, most of them small, a separate search from other random starts gave one over ten times higher in 1 (2%), by 300,000 times, and over ten times lower in 2.", "DFT refines only the potential's lowest saddle for a stage, unless that fails. ", "No site's model was checked against a measurement on a surface. So a small difference between two sites may be chance."], "molecules": {"Zr(N(CH3)2)4": {"spin": "singlet", "reacting_bonds": ["Zr–N 2.05 Å, order 0.90"], "charges_e": ["Zr +0.67"], "dipole_D": 0.02, "symmetry_number": 2}, "HOSiH2OSiH2OH": {"spin": "singlet", "reacting_bonds": ["H–O 0.97 Å, order 0.93", "H–O 0.96 Å, order 0.94"], "dipole_D": 2.44, "symmetry_number": 1}, "Zr(OSiH2OSiH2OH)(N(CH3)2)3": {"spin": "singlet", "reacting_bonds": ["Zr–O 1.99 Å, order 0.79", "H–O 0.98 Å, order 0.86"], "charges_e": ["Zr +0.72"], "dipole_D": 4.24, "symmetry_number": 1}, "HN(CH3)2": {"spin": "singlet", "reacting_bonds": ["H–N 1.01 Å, order 0.98"], "dipole_D": 1.07, "symmetry_number": 1}}, "reaction_enthalpy_at_298_K_kJ_mol": {"ωB97M-V": -118.8, "PW6B95-D3(BJ)": -117.7, "PBE0-D3(BJ)": -117.3, "r²SCAN-D4": -120.1, "range": "2.8 kJ/mol, 2% of their mean size", "signs": "agree"}, "of_which_zero_point_kJ_mol": 9.3, "reaction_entropy_at_298_K_J_mol_K": -28.7, "ωB97M-V_reaction_free_energy_at_1_bar_kJ_mol": {"100 °C": -108.2, "200 °C": -105.4, "300 °C": -102.5, "400 °C": -99.4}, "paths": [{"whole_spin": "singlet", "tries": 299, "path": "The lowest found. A lower one may exist.", "stages": [{"saddle_between": "the reactants' complex and the products' complex, by descents on the potential, whose saddle is like this one", "imaginary_mode_cm-1": "240i", "enthalpy_over_the_free_reactants_at_298_K_kJ_mol": {"ωB97M-V": -73.0, "PW6B95-D3(BJ)": -69.4, "PBE0-D3(BJ)": -74.8, "r²SCAN-D4": -76.8, "range": "7.4 kJ/mol, 10% of their mean size", "signs": "agree"}, "of_which_zero_point_kJ_mol": 6.4, "entropy_at_298_K_J_mol_K": -243.6, "parting": ["Zr–N 2.20 Å, order 0.55", "H–O 0.98 Å, order 0.84", "H–O 1.10 Å, order 0.66"], "forming": ["Zr–O 2.43 Å, order 0.25", "H–N 1.46 Å, order 0.30", "H–O 1.86 Å, order 0.11"], "charge_on_the_first_reactants_atoms_e": 0.09, "structure_Å": "Zr 0.00 0.00 0.00; C 1.15 0.19 2.92; H 1.50 -0.83 2.71; H 1.87 0.65 3.62; H 0.18 0.10 3.44; N 1.04 0.95 1.68; C 0.54 2.30 1.95; H 1.25 2.89 2.56; H -0.43 2.28 2.49; H 0.38 2.85 1.01; C -2.56 0.22 -1.62; H -3.49 0.66 -1.22; H -2.65 0.21 -2.73; H -2.51 -0.83 -1.28; N -1.38 0.95 -1.19; C -1.42 2.34 -1.60; H -0.53 2.88 -1.26; H -1.47 2.44 -2.70; H -2.31 2.86 -1.19; C 1.96 -2.25 -0.15; H 1.65 -3.26 0.17; H 2.22 -1.68 0.76; H 2.89 -2.34 -0.74; N 0.91 -1.57 -0.90; C 0.49 -2.29 -2.08; H -0.30 -1.73 -2.60; H 0.10 -3.29 -1.83; H 1.33 -2.43 -2.79; C -1.42 -2.50 1.40; H -0.66 -3.06 0.83; H -1.28 -2.76 2.48; H -2.41 -2.89 1.11; N -1.29 -1.09 1.16; C -2.30 -0.32 1.87; H -2.20 0.76 1.64; H -2.22 -0.43 2.97; H -3.33 -0.61 1.58; O 3.38 1.55 0.89; H 2.42 1.20 1.28; Si 4.43 0.55 0.16; H 4.64 -0.72 0.90; H 5.72 1.25 -0.04; O 3.84 0.13 -1.33; Si 2.66 0.85 -2.20; H 3.24 1.98 -2.97; H 1.95 -0.08 -3.09; O 1.56 1.50 -1.11; H 2.10 1.92 -0.40"}], "lowest_complexes_found": [{"what": "the products' complex", "enthalpy_over_the_free_reactants_at_298_K_kJ_mol": {"ωB97M-V": -193.9, "PW6B95-D3(BJ)": -190.6, "PBE0-D3(BJ)": -173.1, "r²SCAN-D4": -177.6, "range": "20.8 kJ/mol, 11% of their mean size", "signs": "agree"}, "entropy_at_298_K_J_mol_K": -243.7, "parting": ["Zr–N 2.51 Å, order 0.28", "H–O 3.66 Å, order 0.00", "H–O 3.66 Å, order 0.00"], "forming": ["Zr–O 2.04 Å, order 0.74", "H–N 1.01 Å, order 0.93", "H–O 0.97 Å, order 0.85"], "other_bonds_between_the_two": ["Zr–O 2.51 Å, order 0.29"], "charge_on_the_first_reactants_atoms_e": 0.15}]}], "rates": {"°C": [100, 200, 300, 400], "log10_rate_constant_cm3_per_molecule_and_s": {"ωB97M-V": [-9.7, -10.7, -11.8, -12.6], "PW6B95-D3(BJ)": [-9.8, -11.1, -12.2, -12.9], "PBE0-D3(BJ)": [-9.6, -10.5, -11.7, -12.5], "r²SCAN-D4": [-9.6, -10.3, -11.5, -12.3], "range": [0.2, 0.8, 0.7, 0.6]}, "ωB97M-V_log10_chance_per_collision": [-0.1, -1.2, -2.3, -3.2], "ωB97M-V_limited_at_300_°C_by": "a saddle", "ωB97M-V_tunnelling_factor_at_the_highest_saddle": [1.0, 1.0, 1.0, 1.0]}, "doubts": ["Only paths on which the neighbouring OH passes the proton on were sought here, and the direct one may be lower.", "Some of these results are doubtful; see the notes after them."], "notes_on_the_results": {"doubts": ["In ωB97X-D3(BJ) Zr(OSiH2OSiH2OH)(N(CH3)2)3 has a singlet form at least 109 kJ/mol lower, in which one O–H bond has parted and a new N–H bond has formed, so it may not last.", "Its highest saddle lies below the free reactants in electronic energy, where transition-state theory overstates the rate. No barrier was sought on the way into the complex before it."]}, "run_times": ["search over shapes, conformers and spins, with the learned potential OrbMol-v2, 2 runs (37 to 38 atoms): 177 to 220 s each on 16 vCPUs (AMD EPYC).", "ωB97X-D3(BJ) relaxations and vibrations, and single points in four functionals, in PySCF (37 atoms): 5,723 s on 16 vCPUs (AMD EPYC).", "search over shapes, conformers and spins, with the learned potential OrbMol-v2, 2 runs (10 to 11 atoms): 25 to 36 s each on 4 vCPUs (AMD EPYC, Intel Xeon).", "ωB97X-D3(BJ) relaxations and vibrations, and single points in four functionals, in PySCF (11 atoms): 267 s on 8 vCPUs (AMD EPYC).", "ωB97X-D3(BJ) relaxations and vibrations, and single points in four functionals, in PySCF (38 atoms): 7,587 s on 32 vCPUs (AMD EPYC).", "ωB97X-D3(BJ) relaxations and vibrations, and single points in four functionals, in PySCF (10 atoms): 95 s on 4 vCPUs (AMD EPYC).", "search for a reaction's path, with the learned potential OrbMol-v2 (48 atoms): 5,194 s on 16 vCPUs (AMD EPYC).", "ωB97X-D3(BJ) saddle search and vibrations, and single points in four functionals, in PySCF (48 atoms): 16,169 s on 32 vCPUs (AMD EPYC).", "ωB97X-D3(BJ) relaxation of a complex, its vibrations, and single points in four functionals, in PySCF (48 atoms): 19,423 s on 32 vCPUs (Intel Xeon).", "ωB97X-D3(BJ) relaxation of a complex, in PySCF (48 atoms): 19,849 s on 32 vCPUs (Intel Xeon).", "search for a reaction's path, with the learned potential OrbMol-v2 (48 atoms): 5,249 s on 32 vCPUs (AMD EPYC)."]}